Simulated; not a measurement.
{"formula": "Be2(BO3)I", "space_group": "R-3c", "property": "elastic stiffness", "method": {"name": "r²SCAN, from the stresses under strains of about 1% with the atoms relaxed, at 0 K", "program": "dft", "known_error": "In our tests of r²SCAN on semiconductors and insulators without moments, the bulk modulus was typically 6% from the measured one (167 crystals), and the shear modulus 4%, mostly too high (57)."}, "notes": ["The constants are the independent ones, in Voigt's notation, with x along a and y in the plane of a and b.", "The first three moduli are a polycrystal's, as Hill's means of Reuss's and Voigt's bounds, and they give the sound speeds and the Debye temperature. The hydrostatic bulk modulus is a single crystal's, in the limit of zero pressure. The minimum conductivity is Cahill's estimate of what vibrations alone would carry in the same solid fully disordered, at high temperature, and isn't the crystal's.", "An elastically stable crystal can still have unstable vibrations.", "The values leave out spin–orbit coupling.", "The remaining notes are on the crystal's structure and ground state.", "The gap in r²SCAN is typically 20 to 30% too narrow, by our tests.", "With spin–orbit coupling a gap in r²SCAN is usually too narrow, so it needn't be nearer the real one than the gap without."], "caution": "Some of these results are doubtful; see the notes after them.", "values": {"bulk_modulus_GPa": 85.1, "shear_modulus_GPa": 37.4, "young_modulus_GPa": 97.9, "poisson_ratio": 0.31, "elastically_stable": true, "elastic_constants_GPa": {"C11": 247, "C12": 64.2, "C13": 23.0, "C33": 117, "C44": 9.2, "C14": 2.3}, "density_g_per_cm3": 3.31, "hydrostatic_bulk_modulus_GPa": 78.0, "bulk_modulus_bounds_GPa": [78.0, 92.3], "shear_modulus_bounds_GPa": [19.6, 55.2], "universal_anisotropy_index": 9.3, "bulk_over_shear_modulus": 2.28, "young_moduli_along_x_y_z_GPa": [226, 226, 114], "linear_compressibilities_along_x_y_z_per_TPa": [2.66, 2.66, 7.49], "longitudinal_sound_speed_km_per_s": 6.39, "transverse_sound_speed_km_per_s": 3.36, "mean_sound_speed_km_per_s": 3.76, "debye_temperature_K": 458, "minimum_lattice_thermal_conductivity_W_per_m_K": 1.2}, "structure": {"cell": {"a": 4.448, "c": 35.787}, "sites": [["Be", "12c", 0, 0, 0.0713], ["B", "6a", 0, 0, 0.25], ["O", "18e", 0.3086, 0, 0.25], ["I", "6b", 0, 0, 0]], "relaxed_in": "r²SCAN", "starting_structure": "a guess, made by putting other elements into another crystal's structure, and relaxing or resizing it with learned potentials"}, "ground_state": {"method": "r²SCAN", "program": "dft", "energy_above_hull_meV_per_atom": 0, "magnetic_order": "none"}, "notes_on_the_results": {"notes": ["The crystal is so anisotropic that its polycrystal's shear modulus, and what follows from that, is only a rough guide."]}, "run_times": {"this_property": ["r²SCAN relaxation in a fixed cell for the elastic constants, 4 runs (14 atoms, 100 k-points): from 11 s to 17 s (both of those: 5 steps) on 16 vCPUs (Intel Xeon), summing to 58 s.", "r²SCAN relaxation in a fixed cell for the elastic constants (14 atoms, 100 k-points, 1 step): 13 s on 4 vCPUs (Intel Xeon).", "Together these used 16 vCPU-minutes."]}}